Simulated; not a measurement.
{"material": "Fd-3m ZnGa₂O₄(100) on Fm-3m LaP(100)", "family": "junctions of semiconductors and insulators", "design": {"substrate": "LaP", "film": "ZnGa2O4", "fit": 1}, "method": "One abrupt interface between two stoichiometric slabs in vacuum, at 0 K, with the film strained to the substrate. Indices are on the axes of each space group's standard setting. Each crystal was relaxed beforehand in r²SCAN+rVV10 in VASP. The learned potential PET-MAD ranked its faces and endings, and with D3 chose the arrangement, and but for magnetic metals and some other magnets set the film's thinning and inner displacements and each slab's far face, which DFT holds as they are. r²SCAN+rVV10 in our DFT code (PAW, 480 eV, dipole correction) relaxed up to 6 Å on each side of the interface, and the same atoms of each slab alone, for up to three pairs of endings. The values are those of the pair with the highest work of separation less the cost of its two cuts, which is the potential's. That pair's bare film is then compared, by its shape, with a table, made once beforehand, of the substrates that this library's calculations relaxed for the same cut of its face. Here the most like of them lies clearly above the lowest in a cell that tiles this one, of those with no more paired anions. So the film is also started from that lowest slab, strained to fit, and relaxed and run in the same way as the search's. It ends 0.51 J/m² lower, so the work of separation, the film's bare levels and the dipole are that film's. The field that carries the film's band edges to the interface in the joined cell is still fitted with the search's own film. Band edges are those of the unstrained bulk crystals in HSE06, plus any spin–orbit shift, lined up by the atoms' potentials in each slab's middle, and followed to the interface along any field there. The spin–orbit shifts of LaP are HSE06's own, on that build. They're how far the whole zone's edges move, against the mean potential, when the coupling is turned on. The spin–orbit shifts of ZnGa₂O₄ are from r²SCAN in VASP. For ZnGa₂O₄, VASP's first run ended with a residual of over 0.02 in its density, so the shifts are a second's, which left the kinetic energy's density unmixed.", "check_against_measurements": {"summary": "The valence offsets were compared with published measurements on 103 pairs, whatever face was measured, and the conduction offsets on 40, many of them derived from measured gaps. They were 0.91 and 0.93 eV off (root mean square). Half of the valence offsets were within 0.38 eV, but 19 missed by over 1 eV, and the worst by 3.9 eV. Sorted afterwards, those with a face that is said to be made neutral by a partly filled plane, or with a warning of a field, did no better than predicting no change, and those with a gap of over 6 eV were about 1.2 eV off. The work and the dipole are unchecked. About a fifth of the library was added after this comparison: most of its magnets, ordered alloys and semimetals, every crystal of over 24 atoms, and those with Pr, Nd or a noble gas.", "properties": {"valence offset": {"bar": "missed, with a mean error in a change of 0.92 eV, against a bar of 0.35 and 1.76 for predicting no change", "least_change_taken_as_resolved": "0.95 eV"}, "conduction offset": {"bar": "missed, with a mean error in a change of 0.70 eV, against a bar of 0.35 and 1.42 for predicting no change", "least_change_taken_as_resolved": "0.95 eV"}}}, "known_limit": "Our DFT code often warns that a k-mesh, which is shifted off Γ, lacks the crystal's symmetry. For 107 bulk crystals with that warning, the HSE06 gaps were within 0.1 eV of VASP's. Its effect on the slabs is untested.", "warnings": ["Nothing tests how far the two crystals would react in time, or whether this interface could be grown. Other faces, endings or oxygen contents can give very different values."], "caution": "Some of these results are doubtful; see the notes after them.", "substrate": {"formula": "LaP", "space_group": "Fm-3m", "lattice_lengths_A": [6.05, 6.05, 6.05], "face": "(100)", "cells_in_the_ending": 1, "outer_planes_before_relaxing": "LaP, LaP at 3.0 Å", "on_the_relaxed_bare_face": "each element's outermost atom lies at a depth of 0.0 Å for P and 0.0 Å for La", "hse06_gap_eV": 0.07, "r2scan_rvv10_gap_without_spin_orbit_coupling_eV": 0.05, "spin_orbit_coupling_included": true, "bare_ionisation_energy_eV": 4.0, "bare_electron_affinity_eV": 3.92}, "film": {"formula": "ZnGa2O4", "space_group": "Fd-3m", "lattice_lengths_A": [8.322, 8.322, 8.322], "face": "(100)", "cells_in_the_ending": 1, "outer_planes_before_relaxing": "GaO₂, Zn at 1.1 Å, Ga₂O₄ at 2.2 Å (the cut goes through a plane of Ga₂O₄, and leaves it partly filled, with GaO₂)", "on_the_relaxed_bare_face": "each element's outermost atom lies at a depth of 0.0 Å for O, 1.0 Å for Ga and 1.5 Å for Zn", "note": "The lattice lengths are the unstrained crystal's, and the bare levels the strained film's.", "hse06_gap_eV": 4.41, "r2scan_rvv10_gap_without_spin_orbit_coupling_eV": 3.2, "spin_orbit_coupling_included": true, "bare_ionisation_energy_eV": 8.83, "bare_electron_affinity_eV": 4.41}, "fit": "1 cell of ZnGa₂O₄(100) on 2 of LaP(100), with [01-1] along [001], in 36.6 Å² and 95 atoms; the film is strained by +2.8% and +2.8% in the plane and −3.3% along its normal", "values": {"valence_offset_eV": null, "conduction_offset_eV": null, "work_of_separation_J_per_m2": null, "shortest_distance_across_A": null, "interface_dipole_eV": null, "alignment": null}, "standard_errors": {"valence_offset_eV": null, "conduction_offset_eV": null, "work_of_separation_J_per_m2": null, "shortest_distance_across_A": null, "interface_dipole_eV": null}, "definitions": {"valence_offset_eV": "The film's valence edge less the substrate's.", "conduction_offset_eV": "The film's conduction edge less the substrate's.", "work_of_separation_J_per_m2": "The energy to part the interface into two relaxed slabs, with the film still strained.", "shortest_distance_across_A": "The shortest distance between an atom of the substrate and one of the film.", "interface_dipole_eV": "How far joining raises the film's levels against the substrate's, from where a common vacuum level puts them.", "standard_errors": "Rough allowances for tied endings or joined cells, a field in a slab, charge in r²SCAN's bands or a semimetal's gap on the k-mesh. They aren't statistical, and leave out the method's own error."}, "search": ["LaP ends, before relaxing and in one cell of its face, in LaP, LaP at 3.0 Å", "ZnGa₂O₄ ends, before relaxing and in one cell of its face, in GaO₂, Zn at 1.1 Å, Ga₂O₄ at 2.2 Å (the cut goes through a plane of Ga₂O₄, and leaves it partly filled, with GaO₂)"], "other_endings": null, "bonding": null, "structure": {"cell_A": [[4.278, 4.278, 0.0], [-4.278, 4.278, 0.0], [0.0, 0.0, 56.0]], "symbols": "La P La P La P La P La P La P La P La P La P La P La P La P La P La P La P La P O Ga O Zn O O Ga Ga O O Zn O O Ga Ga O O Zn O O Ga Ga O O Zn O O Ga Ga O O Zn O O Ga Ga O O Zn O O Ga Ga O O Zn O O Ga Ga O O Zn O O Ga Ga O O Zn O Ga O", "substrate_atoms": 32, "positions_from_the_learned_potential_A": [[2.14, 2.15, 7.26], [-0.0, 0.01, 7.21], [0.0, 0.01, 10.2], [2.13, 2.14, 10.17], [2.14, 2.14, 13.18], [0.0, 0.0, 13.18], [0.0, 0.0, 16.21], [2.14, 2.14, 16.21], [2.14, 2.14, 19.23], [0.0, 0.0, 19.23], [0.0, 0.0, 22.26], [2.14, 2.14, 22.26], [-2.13, 6.39, 25.23], [4.27, 4.27, 25.23], [4.23, 4.24, 28.32], [-2.14, 6.39, 28.26], [-2.14, 2.15, 7.26], [-0.0, 4.29, 7.21], [0.0, 4.29, 10.2], [2.13, 6.42, 10.17], [-2.14, 2.14, 13.18], [0.0, 4.28, 13.18], [0.0, 4.28, 16.21], [-2.14, 2.14, 16.21], [-2.14, 2.14, 19.23], [0.0, 4.28, 19.23], [0.0, 4.28, 22.26], [-2.14, 2.14, 22.26], [2.14, 6.41, 25.28], [0.01, 4.27, 25.22], [0.06, 4.22, 28.28], [-2.14, 2.18, 28.21], [0.19, 7.72, 48.79], [-0.11, 0.81, 48.34], [-0.32, 2.54, 48.45], [0.74, 6.67, 47.36], [1.97, 2.87, 46.51], [0.16, 0.92, 46.42], [0.03, 3.08, 46.67], [-2.17, 5.28, 46.26], [-2.04, 3.28, 46.39], [-0.13, 5.14, 46.5], [3.15, 4.02, 45.44], [-1.95, 5.08, 44.39], [-0.09, 3.18, 44.59], [0.06, 5.15, 44.46], [-2.07, 3.04, 44.46], [2.05, 5.29, 44.42], [0.16, 7.17, 44.41], [1.06, 2.02, 43.45], [-2.21, 2.92, 42.51], [0.16, 5.29, 42.51], [0.05, 7.31, 42.46], [2.18, 5.17, 42.45], [2.3, 3.15, 42.4], [-0.08, 0.78, 42.4], [-1.03, 4.1, 41.45], [2.3, 5.05, 40.5], [-0.07, 7.43, 40.5], [0.04, 0.89, 40.44], [2.18, 3.03, 40.44], [-2.21, 5.29, 40.39], [0.16, 2.91, 40.39], [1.11, 6.24, 39.44], [2.06, 2.92, 38.49], [0.16, 1.01, 38.49], [0.05, 3.03, 38.43], [-2.09, 5.17, 38.43], [-1.97, 3.15, 38.38], [-0.08, 5.06, 38.38], [3.25, 4.1, 37.43], [-1.98, 5.05, 36.48], [-0.07, 3.15, 36.48], [0.04, 5.17, 36.42], [-2.09, 3.03, 36.42], [2.07, 5.29, 36.36], [0.16, 7.19, 36.37], [1.07, 1.92, 35.46], [-2.21, 2.91, 34.44], [0.18, 5.28, 34.44], [0.04, 7.31, 34.43], [2.2, 5.19, 34.44], [2.29, 3.17, 34.48], [-0.08, 0.75, 34.3], [-0.98, 4.04, 33.36], [2.26, 4.97, 32.4], [-0.19, 7.35, 32.48], [0.01, 0.88, 32.3], [2.05, 2.99, 32.63], [-2.16, 5.36, 32.32], [0.19, 2.81, 32.38], [0.77, 5.93, 31.59], [0.41, 0.47, 30.49], [-2.08, 5.33, 30.38], [-0.28, 4.88, 30.41]], "relaxed_positions_A": [[2.14, 2.15, 7.26], [-0.0, 0.01, 7.21], [0.0, 0.01, 10.2], [2.13, 2.14, 10.17], [2.14, 2.14, 13.18], [0.0, 0.0, 13.18], [0.0, 0.0, 16.21], [2.14, 2.14, 16.21], [2.14, 2.14, 19.23], [0.0, 0.0, 19.23], [0.0, 0.0, 22.26], [2.14, 2.14, 22.26], [-2.14, 6.39, 25.24], [4.26, 4.29, 25.26], [4.22, 4.27, 28.33], [-2.09, 6.39, 28.2], [-2.14, 2.15, 7.26], [-0.0, 4.29, 7.21], [0.0, 4.29, 10.2], [2.13, 6.42, 10.17], [-2.14, 2.14, 13.18], [0.0, 4.28, 13.18], [0.0, 4.28, 16.21], [-2.14, 2.14, 16.21], [-2.14, 2.14, 19.23], [0.0, 4.28, 19.23], [0.0, 4.28, 22.26], [-2.14, 2.14, 22.26], [2.12, 6.41, 25.34], [0.0, 4.26, 25.26], [0.08, 4.19, 28.34], [-2.21, 2.18, 28.5], [0.28, 7.84, 48.65], [-0.02, 0.92, 48.2], [-0.24, 2.66, 48.31], [0.82, 6.79, 47.22], [2.06, 2.98, 46.37], [0.25, 1.03, 46.28], [0.11, 3.19, 46.53], [-2.08, 5.4, 46.12], [-1.96, 3.4, 46.25], [-0.05, 5.25, 46.36], [3.24, 4.13, 45.3], [-1.87, 5.19, 44.26], [-0.0, 3.29, 44.45], [0.15, 5.27, 44.32], [-1.99, 3.15, 44.32], [2.14, 5.41, 44.28], [0.24, 7.28, 44.27], [1.15, 2.13, 43.31], [-2.13, 3.03, 42.37], [0.25, 5.4, 42.37], [0.13, 7.42, 42.32], [2.27, 5.29, 42.31], [2.39, 3.26, 42.26], [0.01, 0.89, 42.26], [-0.94, 4.22, 41.31], [2.38, 5.17, 40.36], [0.02, 7.55, 40.36], [0.13, 1.01, 40.3], [2.27, 3.15, 40.3], [-2.12, 5.41, 40.25], [0.25, 3.03, 40.25], [1.2, 6.36, 39.3], [2.15, 3.03, 38.35], [0.25, 1.12, 38.35], [0.13, 3.15, 38.29], [-2.01, 5.29, 38.29], [-1.89, 3.26, 38.24], [0.01, 5.17, 38.24], [3.34, 4.22, 37.29], [-1.89, 5.17, 36.34], [0.02, 3.27, 36.34], [0.13, 5.29, 36.28], [-2.01, 3.15, 36.28], [2.15, 5.41, 36.22], [0.25, 7.3, 36.23], [1.16, 2.04, 35.29], [-2.12, 3.03, 34.31], [0.26, 5.39, 34.33], [0.14, 7.4, 34.26], [2.28, 5.31, 34.29], [2.38, 3.29, 34.35], [-0.01, 0.85, 34.19], [-0.88, 4.18, 33.2], [2.33, 5.11, 32.27], [-0.08, 7.44, 32.31], [0.06, 1.01, 32.22], [2.15, 3.13, 32.49], [-2.12, 5.47, 32.26], [0.29, 2.92, 32.29], [1.05, 6.18, 31.12], [0.46, 0.63, 30.4], [-2.02, 5.42, 30.36], [-0.25, 4.9, 30.42]], "largest_force_eV_per_A": 0.072}, "notes_on_the_results": {"warnings": ["r²SCAN all but closes LaP's gap, so its edges are less sure.", "ZnGa₂O₄'s bare levels, and so the dipole, are those of its partly filled plane, and may be far from a real surface's. So may the line-up, where the crystals hardly bond.", "Alone, the slab of ZnGa₂O₄ has rearranged, moving an atom of O by 2.9 Å. Its bare levels are that slab's, and the work is measured against it.", "The joined cell is the search's own, and wasn't started again from the lower bare film, so it may not be the lowest. A lower one would have a higher work, and could have another line-up and dipole.", "The comparison with measurements had each search's own bare slabs and joined cell, so it doesn't test a work that is found this way.", "The comparison with measurements had no search of the whole zone, and took every spin–orbit shift from r²SCAN, so it doesn't test how the edges of LaP are found here.", "Another pair of endings ties with the first, in this ranking or in the potential's alone, so its values could have come first."], "why_null": "Values of valence_offset_eV, conduction_offset_eV, work_of_separation_J_per_m2, shortest_distance_across_A, interface_dipole_eV, alignment, other_endings and bonding that aren't known to be sound are left out."}, "run_times": ["structure search with the learned potential PET-MAD and D3 (95 atoms): 193 s on 16 vCPUs (AMD EPYC).", "r²SCAN+rVV10 potentials and edges of a bulk crystal in our DFT code, 2 runs (2 to 14 atoms): 4 to 5 s each on 16 vCPUs (AMD EPYC).", "HSE06 band edges of a bulk crystal in our DFT code, 2 runs (2 to 14 atoms): 6 to 18 s each on 16 vCPUs (AMD EPYC, Intel Xeon).", "r²SCAN+rVV10 relaxation of a slab in our DFT code, 5 runs (32 to 95 atoms): 48 to 837 s each on 16 vCPUs (AMD EPYC, Intel Xeon).", "r²SCAN+rVV10 single point of a slab in our DFT code, 5 runs (32 to 95 atoms): 38 to 105 s each on 16 vCPUs (Intel Xeon).", "r²SCAN+rVV10 relaxation of the film that starts from the table's slab in our DFT code (63 atoms): 191 s on 16 vCPUs (Intel Xeon).", "r²SCAN+rVV10 single point of the film that starts from the table's slab in our DFT code (63 atoms): 99 s on 16 vCPUs (Intel Xeon).", "HSE06 band edges of LaP, at listed points and over the zone, in our DFT code (2 atoms): 10 s on 16 vCPUs (AMD EPYC).", "HSE06 band edges of LaP over the zone, without and with spin–orbit coupling, each started from r²SCAN, in our DFT code (2 atoms): 48 s on 16 vCPUs (Intel Xeon).", "HSE06 band edges of ZnGa₂O₄, at listed points and over the zone, in our DFT code (14 atoms): 19 s on 16 vCPUs (AMD EPYC)."]}